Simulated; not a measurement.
{"material": "R-3m SrSn₂As₂(0001) on Pnma NdRhO₃(011)", "family": "metals on semiconductors and insulators", "design": {"substrate": "NdRhO3", "film": "SrSn2As2", "fit": 1}, "method": "One abrupt interface between two stoichiometric slabs in vacuum, at 0 K, with the film strained to the substrate. Indices are on the axes of each space group's standard setting. Each crystal was relaxed beforehand in r²SCAN+rVV10 in VASP. The learned potential PET-MAD ranked its faces and endings, and with D3 chose the arrangement, and but for magnetic metals and some other magnets set the film's thinning and inner displacements and each slab's far face, which DFT holds as they are. r²SCAN+rVV10 in our DFT code (PAW, 480 eV, dipole correction) relaxed up to 6 Å on each side of the interface, and the same atoms of each slab alone, for up to three pairs of endings. The values are those of the pair with the highest work of separation less the cost of its two cuts, which is the potential's less what the bare slabs gain in DFT. Band edges are those of the unstrained bulk crystals in HSE06, plus any spin–orbit shift from r²SCAN in VASP, lined up by the atoms' potentials in each slab's middle, and followed to the interface along any field there.", "check_against_measurements": {"summary": "The barriers were compared with published measurements on 249 pairs, whatever face was measured and with a pair's two barriers related by its measured gap, and were 0.45 eV off for electrons and 0.53 for holes (root mean square), with the largest misses on wide gaps. Their differences between two substrates under one metal beat predicting none, though for electrons only narrowly without the gaps of over 5 eV, but those between two metals on one substrate didn't: they were 0.44 eV off against 0.38, though 70% of those measured at 0.2 eV or more had the right sign. The works were compared with those of 62 pairs, mostly from liquid drops on ceramics or glass and then raised by 28% (the median by which the solid metals' calculated surface energies exceed their liquids' measured surface tensions), and were 0.76 J/m² too high on average, most of all on nitrides, SiC and diamond, and their differences were worse than predicting none (1.04 against 0.54 J/m²). The dipole is unchecked. Where two metals' barriers were calculated to differ by 0.65 eV or more, the measured difference was typically a third of that, so a ranking of metals is the calculation's, and may not hold in real contacts. The 25 electron barriers that were calculated at 0.6 eV or less, with 1.5 eV or more for holes, were 0.5 eV too low on average. About a fifth of the library was added after this comparison: most of its magnets, ordered alloys and semimetals, every crystal of over 24 atoms, and those with Pr, Nd or a noble gas. Eleven electron barriers with those metals, seven of them Cr's, were then 0.77 eV off, or 0.43 without Cr on BN, which was 2.2 eV too low. Three more were stopped unfinished.", "properties": {"electron barrier": {"bar": "missed, with an error in a change of substrate of 0.63 eV, against a bar of 0.40 and 1.31 for predicting no change", "least_change_taken_as_resolved": "0.65 eV"}, "hole barrier": {"bar": "missed, with an error in a change of substrate of 0.80 eV, against a bar of 0.40 and 1.71 for predicting no change", "least_change_taken_as_resolved": "0.8 eV"}}, "failed": {"a barrier's change between two metals on one substrate": "an error of 0.44 eV, against a bar of 0.40 and 0.38 for predicting no change", "work of separation": "an error in a change of 1.04 J/m², against a bar of 0.45 and 0.54 for predicting no change"}}, "known_limit": "Against measurements of liquid metals on crystals with a gap, this method's works of separation did worse than predicting no change. They are those of ideal, clean faces, and can be many times the measured ones, above all on diamond, SiC and nitrides.", "warnings": ["The 4f electrons of Nd are held in the core, as for a trivalent atom, by pslibrary's PAW files with an added f projector that was set by agreement with VASP.", "In real NdRhO₃, 4f levels can lie inside this gap, which may then be narrower, and neither code has them.", "Nothing tests how far the two crystals would react in time, or whether this interface could be grown. Other faces, endings or oxygen contents can give very different values."], "caution": "Some of these results are doubtful; see the notes after them.", "substrate": {"formula": "NdRhO3", "space_group": "Pnma", "lattice_lengths_A": [5.823, 7.769, 5.342], "face": "(011)", "cells_in_the_ending": 1, "outer_planes_before_relaxing": "Rh, O₂ at 0.6 Å, Nd₂O₂ at 1.1 Å, O₂ at 1.6 Å (the cut goes through a plane of Rh₂, and leaves it partly filled, with Rh)", "on_the_relaxed_bare_face": "each element's outermost atom lies at a depth of 0.0 Å for Rh, 0.1 Å for O and 0.2 Å for Nd", "hse06_gap_eV": 2.26, "r2scan_rvv10_gap_without_spin_orbit_coupling_eV": 0.92, "spin_orbit_coupling_included": true, "bare_ionisation_energy_eV": 5.11, "bare_electron_affinity_eV": 2.85}, "film": {"formula": "SrSn2As2", "space_group": "R-3m", "lattice_lengths_A": [4.23, 4.23, 26.685], "face": "(0001)", "cells_in_the_ending": 1, "outer_planes_before_relaxing": "Sn, As at 1.4 Å", "on_the_relaxed_bare_face": "each element's outermost atom lies at a depth of 0.0 Å for Sn, 1.4 Å for As and 3.3 Å for Sr", "note": "The lattice lengths are the unstrained crystal's, and the bare levels the strained film's.", "bare_work_function_eV": 3.87}, "fit": "7 cells of SrSn₂As₂(0001) on 2 of NdRhO₃(011), with [5-4-10] along [11-1], in 109.8 Å² and 270 atoms; the film is strained by +4.1% and −2.7% in the plane and −0.4% along its normal", "values": {"electron_barrier_eV": 0.97, "hole_barrier_eV": 1.29, "work_of_separation_J_per_m2": 1.68, "shortest_distance_across_A": 2.03, "interface_dipole_eV": 0.05}, "standard_errors": {"work_of_separation_J_per_m2": 0.13, "electron_barrier_eV": 0.35, "hole_barrier_eV": 0.35, "interface_dipole_eV": 0.5, "shortest_distance_across_A": 0.01}, "definitions": {"electron_barrier_eV": "The substrate's conduction edge less the Fermi level.", "hole_barrier_eV": "The Fermi level less the substrate's valence edge.", "work_of_separation_J_per_m2": "The energy to part the interface into two relaxed slabs, with the film still strained.", "shortest_distance_across_A": "The shortest distance between an atom of the substrate and one of the film.", "interface_dipole_eV": "How far joining raises the film's levels against the substrate's, from where a common vacuum level puts them.", "standard_errors": "Rough allowances for tied endings, a field in a slab, charge in r²SCAN's bands or a semimetal's gap on the k-mesh. They aren't statistical, and leave out the method's own error."}, "search": ["the learned potential PET-MAD, with D3's dispersion, relaxed 96 placings of 3 pairs of endings, and has a work of separation of 1.47 J/m² for this one", "NdRhO₃ ends, before relaxing and in one cell of its face, in Rh, O₂ at 0.6 Å, Nd₂O₂ at 1.1 Å, O₂ at 1.6 Å (the cut goes through a plane of Rh₂, and leaves it partly filled, with Rh)", "SrSn₂As₂ ends, before relaxing and in one cell of its face, in Sn, As at 1.4 Å", "the potential has no spin, and was given La in place of Nd"], "other_endings": ["in the same DFT with NdRhO₃ ending in another arrangement of the same planes, which ranks 0.21 J/m² behind: electron barrier 0.31 eV, hole barrier 1.95 eV, dipole +1.02 eV and work of separation 1.43 J/m², with a bare ionisation energy of 4.80 eV for NdRhO₃ and Sn–O nearest across (its joined cell's furthest atom, of Sn, moved 1.44 Å; less sure, for a field in a slab, states deep in a bare slab's gap, a rearranged joined cell and the start of a reaction or of mixing)", "in the same DFT with NdRhO₃ ending in O, Rh at 0.6 Å, O at 1.2 Å, Nd₂O₂ at 1.7 Å (the cut goes through a plane of O₂, and leaves it partly filled, with O), which ranks 0.51 J/m² behind: electron barrier 1.04 eV, hole barrier 1.22 eV, dipole −0.69 eV and work of separation 1.17 J/m², with a bare ionisation energy of 5.79 eV for NdRhO₃ and Sn–O nearest across (its joined cell's furthest atom, of Sn, moved 1.32 Å; less sure, for a field in a slab, states deep in a bare slab's gap and a rearranged joined cell)", "another pair of endings ties with the first, in this ranking or in the potential's alone, so its values could have come first"], "bonding": "shortest distance across 2.03 Å (Sn–O, the film's atom first); contacts within 1.17 times their covalent radii and 0.7 Å of both atoms' shortest: Sn–O 7.3 per nm² at 2.03–2.25 Å, As–Rh 1.8 per nm² at 2.38–2.58 Å, Sn–Rh 3.6 per nm² at 2.49–2.62 Å, Sn–Nd 0.9 per nm² at 3.15 Å", "structure": {"cell_A": [[5.823, 9.428, 0.0], [-5.823, 9.428, 0.0], [0.0, 0.0, 51.84]], "symbols": "Rh O O O O Nd Nd O O Rh Rh O O Nd Nd O O O O Rh Rh O O O O Nd Nd O O Rh Rh O O Nd Nd O O O O Rh Rh O O O O Nd Nd O O Rh Rh O O Nd Nd O O O O Rh Rh O O O O Nd Nd O O Rh Rh O O Nd Nd O O O O Rh Rh O O O O Nd Nd O O Rh Rh O O Nd Nd O O O O Rh Rh O O O O Nd Nd O O Rh Rh O O Nd Nd O O O O Rh Rh O O O O Nd Nd O O Rh Rh O O Nd Nd O O O O Rh Rh O O O O Nd Nd O O Rh Rh O O Nd Nd O O O O Rh Rh O O O O Nd Nd O O Rh Rh O O Nd Nd O O O O Rh Rh O O O O Nd Nd O O Rh Rh O O Nd Nd O O O O Rh Sn As Sr As Sn Sn As Sr As Sn Sn As Sr As Sn Sn As Sr As Sn Sn As Sr As Sn Sn As Sr As Sn Sn As Sr As Sn Sn As Sr As Sn Sn As Sr As Sn Sn As Sr As Sn Sn As Sr As Sn Sn As Sr As Sn Sn As Sr As Sn Sn As Sr As Sn", "substrate_atoms": 200, "positions_from_the_learned_potential_A": [[-0.4, 3.61, 6.71], [2.62, 6.71, 7.17], [0.16, 1.8, 6.83], [4.69, 8.8, 7.41], [-2.11, 13.67, 6.89], [0.4, 7.05, 7.36], [-3.33, 11.39, 7.41], [1.61, 9.17, 7.75], [1.18, 4.16, 7.77], [2.81, 5.2, 8.37], [-0.01, 0.58, 8.47], [-1.81, 10.92, 9.08], [-1.13, 15.51, 9.03], [-0.38, 13.05, 9.61], [3.26, 8.24, 9.27], [-4.59, 11.29, 9.59], [1.69, 6.45, 9.63], [-2.76, 13.36, 10.03], [-0.21, 18.14, 10.03], [-0.04, 6.8, 10.68], [-2.91, 11.48, 10.71], [-3.07, 9.51, 11.32], [0.13, 4.9, 11.43], [-1.12, 11.73, 11.73], [4.02, 7.01, 11.73], [-5.38, 9.94, 11.94], [2.47, 5.22, 11.94], [-4.05, 12.08, 12.35], [1.14, 7.37, 12.35], [2.91, 8.26, 12.93], [0.0, 3.55, 12.93], [-1.77, 13.87, 13.51], [4.68, 9.16, 13.51], [-0.45, 16.01, 13.92], [-2.47, 11.3, 13.92], [1.14, 4.84, 14.08], [-4.05, 9.55, 14.08], [3.11, 6.99, 14.51], [-0.19, 11.71, 14.51], [-0.0, 0.35, 15.13], [2.91, 5.06, 15.13], [-3.11, 12.56, 15.75], [0.19, 7.84, 15.75], [-1.14, 14.71, 16.17], [-1.77, 10.0, 16.17], [0.45, 3.54, 16.34], [2.47, 8.25, 16.34], [1.77, 5.68, 16.75], [-4.68, 10.39, 16.75], [-2.91, 11.29, 17.33], [0.0, 6.58, 17.33], [4.05, 7.47, 17.91], [-1.14, 12.18, 17.91], [-0.45, 9.61, 18.32], [-2.47, 14.33, 18.32], [1.14, 7.87, 18.49], [1.77, 3.15, 18.49], [-2.72, 10.02, 18.91], [-0.19, 14.74, 18.91], [-0.0, 3.37, 19.53], [2.91, 8.09, 19.53], [2.72, 6.16, 20.15], [0.19, 1.44, 20.15], [4.68, 8.31, 20.57], [-1.77, 13.02, 20.57], [0.45, 6.56, 20.74], [-3.36, 11.28, 20.74], [1.77, 8.71, 21.15], [1.14, 3.99, 21.15], [2.91, 4.89, 21.73], [0.0, 0.17, 21.73], [-1.77, 10.5, 22.31], [-1.14, 15.21, 22.31], [-0.43, 12.67, 22.76], [3.34, 7.95, 22.77], [-4.69, 10.85, 22.95], [1.79, 6.13, 22.96], [-2.77, 13.04, 23.32], [-0.15, 17.78, 23.35], [-0.0, 6.38, 23.97], [-2.92, 11.11, 23.97], [2.77, 9.21, 24.64], [0.16, 4.48, 24.68], [-1.18, 11.37, 25.1], [4.05, 6.7, 25.12], [-5.42, 9.55, 25.34], [2.51, 4.87, 25.23], [-4.04, 11.75, 25.64], [1.08, 7.05, 25.61], [2.87, 8.01, 26.27], [-0.0, 3.23, 26.29], [-1.71, 13.59, 26.94], [4.54, 8.83, 26.94], [-0.6, 15.78, 27.23], [-2.4, 11.01, 27.17], [1.14, 4.46, 27.32], [1.73, 9.31, 27.29], [2.87, 6.7, 27.89], [-0.01, 11.41, 27.99], [-3.18, 13.37, 28.67], [-0.4, 13.04, 6.71], [-3.2, 6.71, 7.17], [0.16, 11.23, 6.83], [-1.13, 8.8, 7.41], [-2.11, 4.24, 6.89], [0.4, 16.48, 7.36], [2.49, 11.39, 7.41], [-4.21, 9.17, 7.75], [1.18, 13.58, 7.77], [-3.02, 5.2, 8.37], [-0.01, 10.01, 8.47], [4.01, 10.92, 9.08], [-1.13, 6.08, 9.03], [-0.38, 3.62, 9.61], [-2.56, 8.24, 9.27], [1.24, 11.29, 9.59], [1.69, 15.87, 9.63], [3.06, 13.36, 10.03], [-0.21, 8.71, 10.03], [-0.04, 16.22, 10.68], [2.92, 11.48, 10.71], [2.75, 9.51, 11.32], [0.13, 14.33, 11.43], [-1.12, 2.3, 11.73], [-1.8, 7.01, 11.73], [0.45, 9.94, 11.94], [2.47, 14.65, 11.94], [1.77, 12.08, 12.35], [1.14, 16.8, 12.35], [-2.91, 8.26, 12.93], [0.0, 12.98, 12.93], [-1.77, 4.44, 13.51], [-1.14, 9.16, 13.51], [-0.45, 6.59, 13.92], [3.36, 11.3, 13.92], [1.14, 14.27, 14.08], [1.77, 9.55, 14.08], [-2.72, 6.99, 14.51], [-0.19, 2.28, 14.51], [-0.0, 9.78, 15.13], [-2.91, 5.06, 15.13], [2.72, 12.56, 15.75], [0.19, 17.27, 15.75], [-1.14, 5.28, 16.17], [4.05, 10.0, 16.17], [0.45, 12.97, 16.34], [-3.36, 8.25, 16.34], [1.77, 15.11, 16.75], [1.14, 10.39, 16.75], [2.91, 11.29, 17.33], [0.0, 16.0, 17.33], [-1.77, 7.47, 17.91], [-1.14, 2.76, 17.91], [5.38, 9.61, 18.32], [-2.47, 4.9, 18.32], [-4.68, 7.87, 18.49], [1.77, 12.58, 18.49], [3.11, 10.02, 18.91], [-0.19, 5.31, 18.91], [-0.0, 12.8, 19.53], [-2.91, 8.09, 19.53], [-3.11, 6.16, 20.15], [0.19, 10.87, 20.15], [-1.14, 8.31, 20.57], [-1.77, 3.6, 20.57], [0.45, 15.99, 20.74], [2.47, 11.28, 20.74], [-4.05, 8.71, 21.15], [1.14, 13.42, 21.15], [-2.91, 4.89, 21.73], [0.0, 9.6, 21.73], [4.05, 10.5, 22.31], [-1.14, 5.78, 22.31], [-0.41, 3.23, 22.79], [-2.51, 7.93, 22.76], [1.13, 10.86, 22.95], [1.76, 15.56, 22.98], [3.06, 13.05, 23.32], [-0.17, 8.3, 23.29], [-0.02, 15.85, 24.01], [2.92, 11.13, 23.97], [-3.08, 9.2, 24.63], [0.08, 13.92, 24.66], [-1.15, 1.94, 25.06], [-1.7, 6.61, 25.1], [0.42, 9.59, 25.12], [2.46, 14.32, 25.22], [1.78, 11.8, 25.59], [1.12, 16.5, 25.66], [-2.81, 7.97, 26.22], [-0.02, 12.69, 26.26], [-1.78, 4.13, 26.91], [-1.12, 8.89, 26.89], [-0.42, 6.23, 27.21], [3.42, 11.05, 27.13], [1.02, 14.05, 27.32], [-3.9, 9.18, 27.37], [-2.62, 6.83, 27.91], [-0.05, 1.89, 27.86], [2.69, 14.01, 28.61], [2.99, 6.0, 45.13], [2.15, 8.26, 43.76], [0.45, 6.48, 41.84], [2.92, 6.05, 39.88], [1.27, 4.26, 38.52], [0.39, 6.52, 36.3], [2.9, 6.07, 34.95], [1.99, 8.34, 33.09], [0.33, 6.6, 30.97], [2.76, 6.23, 29.88], [0.49, 12.74, 45.13], [-0.34, 14.99, 43.76], [-2.04, 13.22, 41.84], [0.42, 12.79, 39.88], [-1.23, 10.99, 38.52], [-2.11, 13.25, 36.3], [0.4, 12.8, 34.95], [-0.42, 15.01, 32.9], [-1.72, 13.26, 30.54], [0.74, 12.63, 29.58], [-3.67, 11.39, 45.13], [1.32, 4.22, 43.76], [-0.38, 2.44, 41.84], [-3.74, 11.44, 39.88], [-5.39, 9.65, 38.52], [-0.44, 2.48, 36.3], [-3.76, 11.46, 34.95], [1.27, 4.31, 33.02], [-0.6, 2.43, 31.5], [1.12, 2.16, 29.54], [-0.34, 8.7, 45.13], [-1.18, 10.95, 43.76], [-2.87, 9.17, 41.84], [-0.41, 8.75, 39.88], [-2.06, 6.95, 38.52], [-2.94, 9.21, 36.3], [-0.43, 8.76, 34.95], [-1.34, 11.04, 32.88], [-3.14, 9.65, 30.7], [0.18, 9.31, 28.71], [-4.5, 7.35, 45.13], [-5.33, 9.6, 43.76], [4.61, 7.83, 41.84], [-4.57, 7.4, 39.88], [-0.4, 15.03, 38.52], [4.55, 7.86, 36.3], [1.23, 16.85, 34.95], [-5.42, 9.56, 33.02], [4.38, 7.82, 31.18], [-4.13, 7.8, 29.07], [-1.17, 4.65, 45.13], [-2.01, 6.91, 43.76], [2.12, 14.56, 41.84], [-1.24, 4.71, 39.88], [2.93, 12.34, 38.52], [2.05, 14.6, 36.3], [-1.26, 4.72, 34.95], [-2.13, 7.13, 32.9], [2.1, 14.84, 30.97], [-1.29, 4.65, 30.32], [3.82, 10.04, 45.13], [2.98, 12.3, 43.76], [1.29, 10.52, 41.84], [3.75, 10.1, 39.88], [2.1, 8.3, 38.52], [1.22, 10.56, 36.3], [3.73, 10.11, 34.95], [2.78, 12.46, 33.14], [1.21, 10.62, 31.27], [3.59, 10.08, 30.15]], "relaxed_positions_A": [[-0.4, 3.61, 6.71], [2.62, 6.71, 7.17], [0.16, 1.8, 6.83], [4.69, 8.8, 7.41], [-2.11, 13.67, 6.89], [0.4, 7.05, 7.36], [-3.33, 11.39, 7.41], [1.61, 9.17, 7.75], [1.18, 4.16, 7.77], [2.81, 5.2, 8.37], [-0.01, 0.58, 8.47], [-1.81, 10.92, 9.08], [-1.13, 15.51, 9.03], [-0.38, 13.05, 9.61], [3.26, 8.24, 9.27], [-4.59, 11.29, 9.59], [1.69, 6.45, 9.63], [-2.76, 13.36, 10.03], [-0.21, 18.14, 10.03], [-0.04, 6.8, 10.68], [-2.91, 11.48, 10.71], [-3.07, 9.51, 11.32], [0.13, 4.9, 11.43], [-1.12, 11.73, 11.73], [4.02, 7.01, 11.73], [-5.38, 9.94, 11.94], [2.47, 5.22, 11.94], [-4.05, 12.08, 12.35], [1.14, 7.37, 12.35], [2.91, 8.26, 12.93], [0.0, 3.55, 12.93], [-1.77, 13.87, 13.51], [4.68, 9.16, 13.51], [-0.45, 16.01, 13.92], [-2.47, 11.3, 13.92], [1.14, 4.84, 14.08], [-4.05, 9.55, 14.08], [3.11, 6.99, 14.51], [-0.19, 11.71, 14.51], [0.0, 0.35, 15.13], [2.91, 5.06, 15.13], [-3.11, 12.56, 15.75], [0.19, 7.84, 15.75], [-1.14, 14.71, 16.17], [-1.77, 10.0, 16.17], [0.45, 3.54, 16.34], [2.47, 8.25, 16.34], [1.77, 5.68, 16.75], [-4.68, 10.39, 16.75], [-2.91, 11.29, 17.33], [0.0, 6.58, 17.33], [4.05, 7.47, 17.91], [-1.14, 12.18, 17.91], [-0.45, 9.61, 18.32], [-2.47, 14.33, 18.32], [1.14, 7.87, 18.49], [1.77, 3.15, 18.49], [-2.72, 10.02, 18.91], [-0.19, 14.74, 18.91], [0.0, 3.37, 19.53], [2.91, 8.09, 19.53], [2.72, 6.16, 20.15], [0.19, 1.44, 20.15], [4.68, 8.31, 20.57], [-1.77, 13.02, 20.57], [0.45, 6.56, 20.74], [-3.36, 11.28, 20.74], [1.77, 8.71, 21.15], [1.14, 3.99, 21.15], [2.91, 4.89, 21.73], [0.0, 0.17, 21.73], [-1.77, 10.5, 22.31], [-1.14, 15.21, 22.31], [-0.46, 12.64, 22.7], [3.38, 7.92, 22.71], [-4.67, 10.9, 22.87], [1.78, 6.18, 22.9], [-2.73, 13.05, 23.32], [-0.18, 17.78, 23.35], [-0.0, 6.38, 23.93], [-2.93, 11.11, 23.92], [2.73, 9.18, 24.53], [0.19, 4.45, 24.56], [-1.15, 11.34, 24.97], [4.03, 6.65, 25.0], [-5.38, 9.55, 25.3], [2.46, 4.89, 25.17], [-4.05, 11.74, 25.57], [1.08, 7.04, 25.56], [2.88, 7.99, 26.16], [0.0, 3.22, 26.18], [-1.74, 13.56, 26.77], [4.58, 8.81, 26.79], [-0.62, 15.74, 27.06], [-2.36, 11.01, 27.0], [1.15, 4.49, 27.18], [1.75, 9.32, 27.18], [2.96, 6.69, 27.79], [-0.06, 11.39, 27.86], [-3.16, 13.38, 28.53], [-0.4, 13.04, 6.71], [-3.2, 6.71, 7.17], [0.16, 11.23, 6.83], [-1.13, 8.8, 7.41], [-2.11, 4.24, 6.89], [0.4, 16.48, 7.36], [2.49, 11.39, 7.41], [-4.21, 9.17, 7.75], [1.18, 13.58, 7.77], [-3.02, 5.2, 8.37], [-0.01, 10.01, 8.47], [4.01, 10.92, 9.08], [-1.13, 6.08, 9.03], [-0.38, 3.62, 9.61], [-2.56, 8.24, 9.27], [1.24, 11.29, 9.59], [1.69, 15.87, 9.63], [3.06, 13.36, 10.03], [-0.21, 8.71, 10.03], [-0.04, 16.22, 10.68], [2.92, 11.48, 10.71], [2.75, 9.51, 11.32], [0.13, 14.33, 11.43], [-1.12, 2.3, 11.73], [-1.8, 7.01, 11.73], [0.45, 9.94, 11.94], [2.47, 14.65, 11.94], [1.77, 12.08, 12.35], [1.14, 16.8, 12.35], [-2.91, 8.26, 12.93], [0.0, 12.98, 12.93], [-1.77, 4.44, 13.51], [-1.14, 9.16, 13.51], [-0.45, 6.59, 13.92], [3.36, 11.3, 13.92], [1.14, 14.27, 14.08], [1.77, 9.55, 14.08], [-2.72, 6.99, 14.51], [-0.19, 2.28, 14.51], [0.0, 9.78, 15.13], [-2.91, 5.06, 15.13], [2.72, 12.56, 15.75], [0.19, 17.27, 15.75], [-1.14, 5.28, 16.17], [4.05, 10.0, 16.17], [0.45, 12.97, 16.34], [-3.36, 8.25, 16.34], [1.77, 15.11, 16.75], [1.14, 10.39, 16.75], [2.91, 11.29, 17.33], [0.0, 16.0, 17.33], [-1.77, 7.47, 17.91], [-1.14, 2.76, 17.91], [5.38, 9.61, 18.32], [-2.47, 4.9, 18.32], [-4.68, 7.87, 18.49], [1.77, 12.58, 18.49], [3.11, 10.02, 18.91], [-0.19, 5.31, 18.91], [0.0, 12.8, 19.53], [-2.91, 8.09, 19.53], [-3.11, 6.16, 20.15], [0.19, 10.87, 20.15], [-1.14, 8.31, 20.57], [-1.77, 3.6, 20.57], [0.45, 15.99, 20.74], [2.47, 11.28, 20.74], [-4.05, 8.71, 21.15], [1.14, 13.42, 21.15], [-2.91, 4.89, 21.73], [0.0, 9.6, 21.73], [4.05, 10.5, 22.31], [-1.14, 5.78, 22.31], [-0.44, 3.2, 22.72], [-2.48, 7.91, 22.7], [1.14, 10.9, 22.9], [1.76, 15.6, 22.92], [3.11, 13.05, 23.32], [-0.21, 8.3, 23.29], [-0.01, 15.85, 23.96], [2.93, 11.12, 23.93], [-3.12, 9.18, 24.51], [0.15, 13.89, 24.55], [-1.12, 1.89, 24.97], [-1.72, 6.57, 25.01], [0.47, 9.61, 25.06], [2.43, 14.31, 25.17], [1.81, 11.8, 25.55], [1.14, 16.49, 25.6], [-2.8, 7.97, 26.11], [-0.01, 12.67, 26.15], [-1.79, 4.11, 26.77], [-1.1, 8.9, 26.74], [-0.49, 6.18, 27.05], [3.48, 10.99, 27.02], [1.01, 14.02, 27.23], [-3.88, 9.22, 27.24], [-2.62, 6.82, 27.81], [-0.07, 1.92, 27.77], [2.72, 13.95, 28.48], [2.96, 6.04, 45.04], [2.12, 8.29, 43.66], [0.43, 6.52, 41.74], [2.89, 6.09, 39.78], [1.24, 4.29, 38.43], [0.36, 6.55, 36.2], [2.87, 6.11, 34.85], [1.98, 8.38, 32.97], [0.32, 6.66, 30.85], [2.74, 6.26, 29.77], [0.46, 12.77, 45.04], [-0.37, 15.03, 43.66], [-2.07, 13.25, 41.74], [0.39, 12.83, 39.78], [-1.26, 11.03, 38.43], [-2.13, 13.29, 36.2], [0.37, 12.84, 34.85], [-0.44, 15.06, 32.79], [-1.67, 13.31, 30.39], [0.75, 12.61, 29.42], [-3.69, 11.43, 45.04], [1.29, 4.25, 43.66], [-0.41, 2.48, 41.74], [-3.77, 11.48, 39.78], [-5.42, 9.68, 38.43], [-0.47, 2.51, 36.2], [-3.78, 11.49, 34.85], [1.22, 4.35, 32.92], [-0.62, 2.47, 31.38], [1.13, 2.2, 29.43], [-0.37, 8.73, 45.04], [-1.2, 10.99, 43.66], [-2.9, 9.21, 41.74], [-0.44, 8.78, 39.78], [-2.09, 6.99, 38.43], [-2.97, 9.25, 36.2], [-0.46, 8.8, 34.85], [-1.38, 11.07, 32.78], [-3.18, 9.63, 30.56], [0.16, 9.26, 28.54], [-4.53, 7.38, 45.04], [-5.36, 9.64, 43.66], [4.59, 7.86, 41.74], [-4.6, 7.44, 39.78], [-0.43, 15.07, 38.43], [4.52, 7.9, 36.2], [1.21, 16.88, 34.85], [-5.44, 9.6, 32.89], [4.36, 7.89, 31.05], [-4.18, 7.8, 28.88], [-1.2, 4.69, 45.04], [-2.04, 6.95, 43.66], [2.09, 14.6, 41.74], [-1.27, 4.74, 39.78], [2.9, 12.38, 38.43], [2.03, 14.63, 36.2], [-1.29, 4.76, 34.85], [-2.16, 7.17, 32.76], [2.09, 14.85, 30.81], [-1.28, 4.7, 30.22], [3.79, 10.08, 45.04], [2.96, 12.33, 43.66], [1.26, 10.56, 41.74], [3.72, 10.13, 39.78], [2.07, 8.33, 38.43], [1.19, 10.59, 36.2], [3.7, 10.15, 34.85], [2.76, 12.49, 33.02], [1.14, 10.64, 31.17], [3.52, 10.16, 30.05]], "largest_force_eV_per_A": 0.055}, "notes_on_the_results": {"warnings": ["Alone, the slab of NdRhO₃ has states deep in its gap, as a face that isn't fully reconstructed does. Its bare levels, the dipole and the work may therefore be far from a real surface's, and so may the line-up where the crystals hardly bond.", "SrSn₂As₂ has few states at its Fermi level, which its faces, strain or doping can therefore move, and it's calculated without spin–orbit coupling. On this k-mesh its slab shows a gap of 0.24 eV, within which that level is unsure, and the standard errors allow half of it.", "The joined cell has rearranged, moving an atom of Sn in SrSn₂As₂ by 1.3 Å, and another search could end elsewhere.", "The crystals have begun to react or mix, and the values include that. These atoms have lost at least half of their shortest bonds to their own crystal, and are bonded to the other: 1 O of NdRhO₃ (from Rh to Sn).", "Alone, the slab of NdRhO₃ has rearranged, moving an atom of Nd by 1.2 Å. Its bare levels are that slab's, and the work is measured against it."]}, "run_times": ["structure search with the learned potential PET-MAD and D3 (270 atoms): 1,183 s on 16 vCPUs (AMD EPYC).", "r²SCAN+rVV10 potentials and edges of a bulk crystal in our DFT code (20 atoms): 7 s on 16 vCPUs (AMD EPYC).", "HSE06 band edges of a bulk crystal in our DFT code (20 atoms): 101 s on 60 vCPUs (Intel Xeon).", "r²SCAN+rVV10 relaxation of a slab in our DFT code, 7 runs (70 to 270 atoms): 126 to 1,746 s each on 16 vCPUs (AMD EPYC, Intel Xeon).", "r²SCAN+rVV10 single point of a slab in our DFT code, 4 runs (200 to 270 atoms): 241 to 1,274 s each on 60 vCPUs (AMD EPYC, Intel Xeon).", "r²SCAN+rVV10 single point of a slab in our DFT code, 4 runs (70 to 270 atoms): 27 to 583 s each on 16 vCPUs (AMD EPYC)."]}